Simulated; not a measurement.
{"formula": "Cu2SnO3", "space_group": "Imm2", "property": "phonon spectrum", "method": {"name": "harmonic phonons by finite displacements in r²SCAN", "program": "Our DFT code for the forces and phonopy 4.13 for the interpolation, with our own scripts for the force constants and sums", "known_error": "In our tests of r²SCAN, 11 of 136 crystals with a measured structure had an imaginary mode, and in 7 crystals whose lowest mode was at 20i to 73i cm⁻¹, VASP's lay within 9 cm⁻¹ of it."}, "notes": ["The force constants are from frozen waves at 12 distinct wavevectors, on a superlattice that is at least 10 Å across.", "The electrons are smeared by 0.15 eV, which weakens any anomaly that comes from the Fermi surface.", "The zone's boundary is listed only where a wave doubles the cell.", "In a metal an imaginary mode can depend on the functional: in our test on a compound without moments, one of about 70i cm⁻¹ in r²SCAN was a real 75 in PBEsol.", "The k-points can move a metal's low modes far: in our tests a denser mesh raised one by half in one metal, and made a large imaginary one real in another.", "The dispersion's lines are in the reciprocal axes of the conventional cell, and run from Γ up to the wave that doubles the primitive cell. A point with * is interpolated, which is least sure for the lowest branches, and can make a real mode imaginary. A mode with * that lies below the lowest calculated one may be the interpolation's own error.", "A negative frequency is an imaginary one.", "Wavevectors q are in the reciprocal axes of the conventional cell. After ≡ comes the shortest equivalent one.", "The values leave out spin–orbit coupling.", "The remaining notes are on the crystal's structure and ground state.", "r²SCAN puts Cu's and Ag's filled d levels too high, so such a compound's gap is typically 0.8 to 1.5 eV too narrow, and can close."], "caution": "Some of these results are doubtful; see the notes after them.", "structure": {"cell": {"a": 3.398, "b": 11.093, "c": 4.128}, "sites": [["Cu", "4d", 0, 0.2908, 0], ["Sn", "2a", 0, 0, 0.0141], ["O", "2b", 0, 0.5, 0.2587], ["O", "4d", 0, 0.1489, 0.2837]], "relaxed_in": "r²SCAN", "starting_structure": "a guess, made by putting other elements into a known structure and scaling its cell"}, "values": {"has_imaginary_modes": true, "most_imaginary_frequency_cm-1": -63, "most_imaginary_at": "q = (0, 0, 1) ≡ (0, 1, 0)", "highest_frequency_cm-1": 612, "optical_frequencies_at_gamma_cm-1": [-59, 52, 59, 96, 119, 124, 196, 206, 331, 357, 357, 438, 554, 566, 608], "frequencies_at_zone_boundary_cm-1": {"q = (0, 0, 1) ≡ (0, 1, 0)": [-63, 34, 40, 52, 70, 72, 87, 131, 158, 181, 191, 331, 361, 364, 438, 541, 569, 607], "q = (1/2, 0, 1/2)": [-48, -23, 49, 60, 79, 87, 148, 154, 174, 178, 347, 355, 364, 368, 446, 548, 569, 608], "q = (1/2, 1/2, 0)": [-36, -21, 38, 66, 67, 77, 128, 156, 172, 185, 342, 356, 366, 377, 455, 555, 572, 611], "q = (0, 1/2, 1/2)": [-20, -18, 33, 47, 65, 66, 74, 109, 141, 177, 284, 288, 344, 354, 457, 549, 558, 609]}, "dispersion_cm-1": {"(ζ, 0, 0)": {"ζ = 0": [-59, 0, 0, 0, 52, 59, 96, 119, 124, 196, 206, 331, 357, 357, 437, 554, 566, 608], "ζ = 1/4*": [-64, 23, 38, 63, 68, 99, 115, 121, 137, 193, 283, 354, 361, 366, 438, 562, 562, 611], "ζ = 1/2": [-37, -9, 31, 65, 69, 77, 130, 152, 174, 184, 346, 349, 372, 374, 455, 555, 572, 611], "ζ = 3/4*": [-48, 11, 47, 61, 62, 65, 135, 141, 165, 170, 291, 352, 362, 371, 437, 547, 575, 610], "ζ = 1": [-63, 34, 40, 52, 70, 72, 87, 131, 158, 181, 191, 331, 361, 364, 438, 541, 569, 607]}, "(0, ζ, 0)": {"ζ = 0": [-59, 0, 0, 0, 52, 59, 96, 119, 124, 196, 206, 331, 357, 357, 437, 554, 566, 608], "ζ = 1/4*": [-60, 15, 20, 28, 53, 60, 98, 109, 137, 194, 204, 331, 358, 359, 437, 553, 567, 608], "ζ = 1/2": [-62, 27, 33, 46, 57, 63, 99, 107, 152, 189, 199, 331, 359, 362, 438, 548, 567, 608], "ζ = 3/4*": [-63, 33, 38, 52, 65, 69, 91, 122, 158, 184, 193, 331, 361, 363, 438, 543, 569, 607], "ζ = 1": [-63, 34, 40, 52, 70, 72, 87, 131, 158, 181, 191, 331, 361, 364, 438, 541, 569, 607]}, "(0, 0, ζ)": {"ζ = 0": [-59, 0, 0, 0, 52, 59, 96, 119, 124, 196, 206, 331, 357, 357, 437, 554, 566, 608], "ζ = 1/4*": [-48, 14, 37, 50, 54, 65, 87, 104, 122, 191, 235, 320, 349, 355, 450, 554, 560, 609], "ζ = 1/2": [-20, -18, 10, 56, 62, 65, 80, 106, 143, 176, 284, 288, 346, 353, 457, 549, 558, 609], "ζ = 3/4*": [-51, 28, 32, 42, 69, 74, 78, 132, 156, 170, 226, 321, 357, 358, 445, 543, 566, 608], "ζ = 1": [-63, 34, 40, 52, 70, 72, 87, 131, 158, 181, 191, 331, 361, 364, 438, 541, 569, 607]}}, "density_of_states": {"bin_width_cm-1": 40, "percent_of_modes": [4, 17, 8, 11, 8, 1, 1, 2, 12, 6, 1, 4, 0, 6, 5, 6], "percent_imaginary": 8.5}, "mean_frequency_cm-1": null, "zero_point_energy_meV_per_atom": null, "vibrational_entropy_J_per_K_mol_atoms": null, "isochoric_heat_capacity_J_per_K_mol_atoms": null}, "ground_state": {"method": "r²SCAN", "program": "our DFT code", "energy_above_hull_meV_per_atom": 345, "magnetic_order": "none"}, "notes_on_the_results": {"notes": ["The imaginary modes weren't calculated again with more k-points, although too few can make one where the bands are steep.", "There are imaginary modes at 12 of the 12 wavevectors that were calculated. The lowest calculated mode is 63i cm⁻¹ at the zone-boundary point q = (0, 0, 1) ≡ (0, 1, 0). It has 83% of its kinetic energy on Cu and 11% on O, and moves the atoms mostly along a. Cu moves furthest. So the crystal, as calculated, would distort at 0 K, unless zero-point motion prevents it. Heat can make such a structure stable, which harmonic phonons can't show.", "The sums over the modes don't count as values, since they need every mode to be real. With every imaginary mode, which is 8.5% of all, taken as a real one of the same size, the sums over the zone give a mean frequency of 247 cm⁻¹, a zero-point energy of 45.9 meV per atom, and at 298 K an entropy of 33.2 and a heat capacity of 21.2 J/(K·mol of atoms). The lowest gap in the spectrum runs from 377 to 436 cm⁻¹.", "It's calculated as a metal, without LO–TO splitting, so if the real crystal has a gap, the top of each band of modes may be too low.", "The remaining notes are on the crystal's structure and ground state.", "The crystal's relaxation moved far from the starting structure.", "Another structure of this formula, one built by analogy in space group P6_322, lies 225 meV per atom below the crystal."]}, "run_times": {"this_property": ["Our DFT code, r²SCAN single point, 110 runs: from 16 s (6 atoms, 1,536 k-points) to 4.2 min (24 atoms, 384 k-points) on 16 vCPUs, summing to 2.6 h.", "phonopy, phonon spectrum and thermal properties from given force constants (6 atoms): 2 s on 4 vCPUs (Intel Xeon).", "phonopy, phonon density of states from given force constants (6 atoms): 2 s on 4 vCPUs (Intel Xeon).", "phonopy, phonon dispersion from given force constants (6 atoms): 1 s on 4 vCPUs (Intel Xeon).", "Together these used 42 vCPU-hours."]}}